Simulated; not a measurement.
{"property": "nucleation of a metal on a surface: a small cluster, flat against heaped", "metal": "Bi", "atoms": 3, "substrate": "Cu(111)", "series": ["Bi clusters on Cu(111), by the number of atoms", "Clusters of 3 atoms on Cu(111), by the metal", "Clusters of 3 Bi atoms, by the substrate"], "slab": "The slab was cut from the bulk crystal, and its lowest 32 atoms are held. Its cell has 64 atoms.", "method": "Plane-wave PAW DFT, with a dipole correction, a 3×3 k-mesh and 0.15 eV of Gaussian smearing, from which the energies are extrapolated to none. r²SCAN+rVV10 (cutoff 450 eV) chose the structures. RPBE (420 eV) and PBEsol (420 eV) relaxed those again wherever they give a value, with no wider search. Each of these has its own lattice constant. In the DFT code each final energy had a search for lower electronic states with collinear spins, which doesn't try every magnetic order. There is no spin–orbit, zero-point or thermal term, and no vibrations were calculated. The free atom is in each method's lowest state, which needn't be the real atom's.", "search": "The learned potentials PET-MAD-S v1.6.0 and PET-OMat-S v1.0.0 (with D3) relaxed 200 random, grown and altered starts, and any that split or came within 4.3 Å of its periodic image was dropped. r²SCAN+rVV10 at 450 eV on a 2×2 k-mesh shifted off Γ began to relax 7 of their low structures, and went on with 4, of which 2 had the full settings. A potential also chose some of the relaxations' steps, but every structure here ends on DFT's own forces (at most 0.06 eV/Å, or 0.08 in the other relaxed methods).", "definitions": "A cluster is heaped if an atom sits on top of others, or stands over 1.2 Å above one and clearly further from the slab, so an upright one counts. Any other is called flat, and can be tilted, puckered or even three-dimensional. Either may be a saddle. One under which a bond of the slab has parted counts apart, as reacted. Reactions, alloying and defects weren't searched for. But for their difference, the energies are of the lower of flat and heaped, and a positive binding is a gain.", "known_errors": "This method missed our own marks against measurements. In r²SCAN+rVV10, dimers' binding on metals had a median error of 47% (0.09 eV; always guessing the measured median gives 34%), too strong in 6 of 14, with the right sign in 10 of 11 changes over 0.1 eV. Lone atoms' binding, nearly all on metals, had a median error of 26% (0.53 eV; always guessing the measured median gives 15%), too strong in 21 of 26, with the right sign in 48 of 62 changes over 0.1 eV. Whether the flat cluster of six is the lower gave the observed wetting in 50 of 59 pairs, and wrongly said 'wets' in 9 and 'does not wet' in 0, while guessing that metals alone are wetted gets 50. No nitride, silica or passivated face was among these. A search of twice the effort from another seed, on 25 random pairs of this sort, ended over 0.1 eV lower for 8 of 129 structures and as much higher for 1 (by at most 1.2 eV, or 11% of that one's binding against free atoms). It found 6 forms that the first hadn't, and missed 3. With a denser mesh (and a metal one layer thicker) or a wider sheet, the binding per atom of 12 clusters of four against free atoms moved by at most 0.09 eV (2%). Heaped less flat moved by at most 0.11 eV (10% of its mean size), but for one case whose new search missed the lowest heap, by 2.0 eV.", "energies_eV": {"binding per atom, against lone adatoms": {"r²SCAN+rVV10": 0.26, "RPBE": 0.25, "PBEsol": 0.3}, "binding of the last atom, against a lone adatom": {"r²SCAN+rVV10": 0.47, "RPBE": 0.48, "PBEsol": 0.54}, "binding per atom, against free atoms": {"r²SCAN+rVV10": 3.24, "RPBE": 2.61, "PBEsol": 3.56}}, "agreement_on_the_sign": {"binding per atom, against lone adatoms": "all 3 methods agree"}, "forms_not_found": {"heaped": "The potentials' search gave no heaped structure, so DFT tried none."}, "structures_in_r²SCAN+rVV10": {"surface_cell_ang": [[10.07, 0.0], [5.04, 8.72]], "flat": {"shape": "planar", "raised_atoms": 0, "distances_between_neighbours_ang": [3.12, 3.13, 3.13], "each_atom's_nearest_in_the_slab_ang": ["Cu 2.63, Cu 2.81, Cu 2.81", "Cu 2.63, Cu 2.81, Cu 2.81", "Cu 2.63, Cu 2.81, Cu 2.81"], "heights_over_the_clean_slab's_highest_atom_but_H_ang": [2.33, 2.33, 2.33], "largest_move_of_a_slab_atom_but_H_ang": 0.09, "bader_charge_e": 0.37, "atoms'_Hirshfeld_moments_muB": [0.0, 0.0, 0.0], "moment_of_the_cell_muB": 0.0, "work_function_eV": 4.06, "binding_within_the_cluster_lifted_off_and_frozen_eV": 3.99, "binding_of_that_frozen_cluster_to_the_slab_eV": 5.74, "distance_to_its_periodic_image_ang": 6.9, "atoms_from_its_middle_ang": ["Bi 0.00 -1.80 0.00", "Bi 1.56 0.90 0.00", "Bi -1.56 0.90 0.00"], "nearest_slab_atoms_ang": ["Cu 2.56 1.48 -2.37", "Cu 0.00 -2.95 -2.37", "Cu -2.55 1.48 -2.37", "Cu 1.29 -0.74 -2.26", "Cu 0.00 1.49 -2.26", "Cu -1.29 -0.74 -2.26"]}}, "lone_adatom": {"binding_against_the_free_atom_eV": {"r²SCAN+rVV10": 2.99, "RPBE": 2.37, "PBEsol": 3.26}, "in_r²SCAN+rVV10": {"each_atom's_nearest_in_the_slab_ang": ["Cu 2.60, Cu 2.60, Cu 2.60"], "heights_over_the_clean_slab's_highest_atom_but_H_ang": [2.1], "largest_move_of_a_slab_atom_but_H_ang": 0.08, "bader_charge_e": 0.14, "atoms'_Hirshfeld_moments_muB": [0.0], "moment_of_the_cell_muB": 0.0, "work_function_eV": 4.64}}, "free_atom's_unpaired_electrons": {"r²SCAN+rVV10": 3.0, "RPBE": 3.0, "PBEsol": 3.0}, "clean_slab_in_r²SCAN+rVV10": {"work_function_eV": 4.93}, "other_runs": "Those of the lone adatom, the clean slab and the other references are in this pair's record of two atoms, and each smaller cluster's in its own.", "run_times": ["search for a cluster's structures on the learned potential PET-MAD-S v1.6.0 (67 atoms): 275 s on 8 vCPUs (Intel Xeon).", "search for a cluster's structures on the learned potential PET-OMat-S v1.0.0 (67 atoms): 160 s on 8 vCPUs (Intel Xeon).", "r²SCAN+rVV10 points of a first look at a cluster (first steps chosen on PET-MAD-S v1.6.0, corrected to them), in the DFT code, 4 runs (67 atoms): 74 to 154 s each on 8 vCPUs (AMD EPYC, AMD EPYC 9755, Intel Xeon).", "r²SCAN+rVV10 points of a first look at a cluster (first steps chosen on PET-OMat-S v1.0.0, corrected to them), in the DFT code, 3 runs (67 atoms): 69 to 110 s each on 8 vCPUs (AMD EPYC, Intel Xeon).", "r²SCAN+rVV10 points that relax a cluster, with the search for lower states (first steps chosen on PET-MAD-S v1.6.0, corrected to them), in the DFT code, 2 runs (67 atoms): 492 to 524 s each on 16 vCPUs (AMD EPYC, Intel Xeon).", "RPBE points that relax a cluster, with the search for lower states (first steps chosen on PET-MAD-S v1.6.0, corrected to them), in the DFT code (67 atoms): 399 s on 16 vCPUs (Intel Xeon 6975P-C).", "PBEsol points that relax a cluster, with the search for lower states (first steps chosen on PET-MAD-S v1.6.0, corrected to them), in the DFT code (67 atoms): 270 s on 16 vCPUs (Intel Xeon 6975P-C).", "r²SCAN+rVV10 single points of a cluster lifted off its slab, with the search for lower states, in the DFT code (3 atoms): 81 s on 8 vCPUs (AMD EPYC 9755)."]}